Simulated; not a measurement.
{"subject": "The ideal tensile strength of the Σ5 (210)[001] symmetric tilt boundary of Cu (fcc), with Au in place of Cu", "series": ["Tensile strength of the Σ5 (210)[001] symmetric tilt boundary of Cu (fcc) with guests, at 7.0 atoms per nm²", "Tensile strength of grain boundaries of Cu (fcc) with Au"], "method": "Plane-wave PAW DFT in VASP 6.6.1 (our patched build, which its runs name), at 0 K, without vibrations or spin–orbit coupling. A periodic bicrystal is stretched along its boundaries' normal, with its width held at the bulk's and no shear strain, and its atoms are relaxed at each step. The strength is the highest normal stress on that path. r²SCAN, PBEsol and RPBE each have a path of their own, on their own lattice and with their own random shaking. The cell is too small for a crack or a dislocation to start locally, so this is an ideal strength, far above a real one. The cell has 30 sites, is 3.6 Å across at its narrowest, and has two equivalent boundaries about 12 Å apart. Their starting form was proposed by a search on potentials, relaxed by DFT in our DFT code, and scaled to VASP's lattice. Strains count from that clean cell's height. Each boundary has one Au atom for every 0.14 nm², started at the site that was lowest for it in a wider cell, though another may be lower at this coverage. Whether so much would gather there isn't tested. A large guest's path starts compressed, and that of a small one on a site may start stretched. The clean boundary is pulled in the same cell, which may be wider than its smallest repeat, and so weaker. The steps are of 3% strain, until the stress has fallen by a fifth, or for three steps after its highest. A bicrystal goes on past such a fall while it has slid more than it has opened, and for up to six steps after its highest while its stress is rising again. Two more, of 1.5% and 0.75%, then start from the highest point so far, and from any earlier peak that it fell a fifth from. Each step's start is shaken by 0.02 Å, and relaxed without symmetry, by an optimiser of ours, to 0.008 eV/Å, or until its stress is 30% under the highest. So a stress that is marked as not fully relaxed shows only where we stopped, and might have fallen to nothing. No test for saddles follows, and the highest point usually lies slightly past an instability. The datasets are Au and Cu, the cutoff is 450 eV, and the Gaussian smearing is 0.15 eV. The bicrystal's mesh is 9×7×1. Stresses are corrected for the basis's own (Pulay) stress, which was found from the bulk's energies, and is +0.9 GPa in r²SCAN. The k-points that are listed for the lattice's runs are counted before the crystal's symmetry reduced them. The paths have no spin.", "known_errors": "In our tests, other shaking and a finer k-mesh changed 15 strengths of six boundaries by a median 2%, but one by over 10% (Cu with Bi), and moved Cu's stresses before the peak by up to 9% of its strength, and Al's by about 5%. Merely rerunning an Ir boundary that rearranges changed its strength by up to 12%. Doubling the cell's narrow side lowered the strength of Mo's Σ5 (310) by 11%, and made the Σ3 (111) of Mo and W give way sooner too, but didn't change that of NiAl's Σ5 (310). A second code, our DFT code, with the unstretched cell's height and shear relaxed, gave seven r²SCAN strengths from 5% lower to 0.5% higher. ", "lab_check": "This sort passed its lab check, of the sign of a guest's effect in metals, but with no margin. By the median of two or three boundaries, r²SCAN had the right sign for 36 of 37 pairs of guest and metal that mechanical tests find embrittled, and for 4 of 6 that they find strengthened. Three of those six changes are within 2% of zero, and it wrongly has Th weaken Ir by about 30%. Two more pairs had too few values. Most of the measurements are loose, and the strengths' sizes are unchecked.", "the_clean_boundary": {"strain_percent_and_stress_GPa": {"r²SCAN": [[0.0, 0.1], [3.0, 5.1], [6.0, 9.4], [9.0, 12.8], [12.0, 15.6], [15.0, 17.8], [16.5, 18.8], [17.25, 19.2], [18.0, 10.7, "not fully relaxed"]], "PBEsol": [[0.0, 0.2], [3.0, 5.4], [6.0, 9.8], [9.0, 13.3], [12.0, 16.2], [15.0, 18.5], [18.0, 20.2], [21.0, 21.4], [21.75, 14.6, "not fully relaxed"], [22.5, 15.1, "not fully relaxed"], [24.0, 14.5, "not fully relaxed"]], "RPBE": [[0.0, -0.2], [3.0, 3.8], [6.0, 7.1], [9.0, 9.7], [12.0, 11.7], [15.0, 13.4], [18.0, 14.8], [18.75, 9.6, "not fully relaxed"], [19.5, 9.9, "not fully relaxed"], [21.0, 9.8, "not fully relaxed"]]}, "strength_GPa": {"r²SCAN": 19.2, "PBEsol": 21.4, "RPBE": 14.8}, "r²SCAN_at_the_highest_stress": {"mean_sideways_stress_GPa": 13.2, "shear_stress_on_the_plane_GPa": 0.0}, "r²SCAN_structures": {"most_stretched_bond": {"atoms": "Cu–Cu", "length_A": {"at_0_percent": 2.66, "at_the_highest_stress": 3.28}, "its_nearer_atom_from_a_boundary_A": 0.0}, "roomiest_hole": {"at_0_percent": {"radius_to_the_nearest_nucleus_A": 2.0, "that_atom's_first_distance_from_a_boundary_A": 2}, "at_the_highest_stress": {"radius_to_the_nearest_nucleus_A": 2.3, "that_atom's_first_distance_from_a_boundary_A": 0}, "at_18_percent_not_fully_relaxed": {"radius_to_the_nearest_nucleus_A": 2.9, "that_atom's_first_distance_from_a_boundary_A": 2}}, "largest_sideways_slip_between_neighbours_A": {"at_the_highest_stress": 0.1, "at_18_percent_not_fully_relaxed": 0.7}}}, "the_boundary_with_Au": {"strain_percent_and_stress_GPa": {"r²SCAN": [[0.0, -5.3], [3.0, 1.0], [6.0, 6.2], [9.0, 10.3], [12.0, 13.7], [15.0, 16.3], [18.0, 18.2], [21.0, 19.3], [21.75, 12.7, "not fully relaxed"], [22.5, 13.1, "not fully relaxed"], [24.0, 13.5, "not fully relaxed"], [27.0, 13.5, "not fully relaxed"]], "PBEsol": [[0.0, -5.0], [3.0, 1.5], [6.0, 6.8], [9.0, 11.1], [12.0, 14.5], [15.0, 17.3], [18.0, 19.3], [21.0, 20.6], [24.0, 21.0], [24.75, 14.6, "not fully relaxed"], [25.5, 13.9, "not fully relaxed"], [27.0, 13.7, "not fully relaxed"]], "RPBE": [[0.0, -3.8], [3.0, 1.0], [6.0, 5.0], [9.0, 8.0], [12.0, 10.4], [15.0, 12.4], [18.0, 13.9], [21.0, 14.6], [21.75, 9.7, "not fully relaxed"], [22.5, 10.2, "not fully relaxed"], [24.0, 10.2, "not fully relaxed"], [27.0, 10.3, "not fully relaxed"], [30.0, 9.6, "not fully relaxed"]]}, "strength_GPa": {"r²SCAN": 19.3, "PBEsol": 21.0, "RPBE": 14.6}, "r²SCAN_at_the_highest_stress": {"mean_sideways_stress_GPa": 12.8, "shear_stress_on_the_plane_GPa": 0.0}, "r²SCAN_structures": {"most_stretched_bond": {"atoms": "Au–Cu", "length_A": {"at_0_percent": 2.76, "at_the_highest_stress": 3.5}, "its_nearer_atom_from_a_boundary_A": 0.0}, "roomiest_hole": {"at_0_percent": {"radius_to_the_nearest_nucleus_A": 2.1, "that_atom's_first_distance_from_a_boundary_A": 2}, "at_the_highest_stress": {"radius_to_the_nearest_nucleus_A": 2.3, "that_atom's_first_distance_from_a_boundary_A": 0}, "at_27_percent_not_fully_relaxed": {"radius_to_the_nearest_nucleus_A": 2.6, "that_atom's_first_distance_from_a_boundary_A": 1}}, "largest_sideways_slip_between_neighbours_A": {"at_the_highest_stress": 0.1, "at_27_percent_not_fully_relaxed": 1.5}}}, "result": {"strength_GPa": {"r²SCAN": 19.3, "PBEsol": 21.0, "RPBE": 14.6}, "change_from_the_clean_boundary_percent": {"r²SCAN": 0.5, "PBEsol": -1.7, "RPBE": -1.4}, "agreement": "The methods span 31% of the highest strength. In r²SCAN, PBEsol and RPBE it's within 10% of the clean boundary, which is too close to tell."}, "structure": {"about": "The bicrystal at its highest stress, relaxed in r²SCAN, in Cartesian Å. Its boundaries began near 0.5 and 0.0 of its height.", "cell": [[3.583, 0.0, 0.0], [-1.791, 4.006, 0.0], [0.0, 0.0, 29.929]], "atoms": ["Cu 0.90 2.37 1.49", "Cu 2.69 0.73 2.46", "Cu -0.89 3.13 3.36", "Cu 0.90 1.55 4.24", "Cu 0.90 3.98 5.18", "Cu -0.89 2.39 6.10", "Cu 0.90 0.80 7.02", "Cu 0.90 3.21 7.94", "Cu 2.69 1.62 8.85", "Cu 0.90 0.03 9.77", "Cu 0.90 2.46 10.71", "Cu 2.69 0.88 11.59", "Cu -0.89 3.27 12.49", "Cu 0.89 1.63 13.47", "Cu 0.89 1.63 16.46", "Cu -0.89 3.27 17.42", "Cu 2.69 0.87 18.33", "Cu 0.90 2.45 19.21", "Cu 0.90 0.03 20.16", "Cu 2.69 1.62 21.07", "Cu 0.90 3.20 21.99", "Cu 0.90 0.79 22.91", "Cu -0.89 2.38 23.83", "Cu 0.90 3.97 24.74", "Cu 0.90 1.55 25.68", "Cu -0.89 3.13 26.56", "Cu 2.69 0.73 27.47", "Cu 0.91 2.37 28.43", "Au 2.68 0.03 14.99", "Au -0.88 3.97 -0.01"]}, "run_times": ["r²SCAN stresses of the perfect crystal, for its lattice, in VASP (1 atoms): 138 s on 16 vCPUs (AMD EPYC).", "PBEsol stresses of the perfect crystal, for its lattice, in VASP (1 atoms): 50 s on 16 vCPUs (AMD EPYC).", "RPBE stresses of the perfect crystal, for its lattice, in VASP (1 atoms): 86 s on 16 vCPUs (AMD EPYC).", "r²SCAN relaxation in VASP, 21 runs (30 atoms): 632 to 6,098 s each on 32 vCPUs (AMD EPYC, Intel Xeon).", "PBEsol relaxation in VASP, 23 runs (30 atoms): 342 to 2,139 s each on 32 vCPUs (AMD EPYC, Intel Xeon).", "RPBE relaxation in VASP, 23 runs (30 atoms): 472 to 2,627 s each on 32 vCPUs (AMD EPYC, Intel Xeon)."]}